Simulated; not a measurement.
{"series": "Diffusion of O along the Σ17 (530)[001] symmetric tilt boundary of metals", "what_changes": "the host", "about": "These values are gathered from the members' own records, and the series may have further members that aren't given here. A pair of members is compared in the methods that have both. The methods disagree on it if two put it in opposite orders, each by more than any stated margin, and it's otherwise too close to tell if one is within that margin. Signs are counted likewise. A percentage is null where the mean size is within the margin. Agreement between methods doesn't show that they're right.", "quantities": [{"quantity": "activation energy in the easiest direction, in eV", "methods_and_checks": ["r²SCAN forms and saddles in the DFT code, from a learned potential's search, with the other methods as single points on those structures, scaled to their own lattices. They're at 0 K, with one defect in a small periodic cell. Each activation energy counts from the lowest state in its own cell, so a boundary that binds the mover can have a higher one than the crystal and still carry more. H, B, C, N and O were made to travel only as interstitials. This sort missed its lab check, of activation energies in metals. Differences between guests in one metal were off by 0.41 eV, or 148% of their measured size. Differences between metals' self-diffusion were off by 0.50 eV, or 54% of their measured size. Most guests' measurements are of the triple product, which includes segregation, and were compared with the route's top over the guest in the perfect crystal. The median of three of our higher-energy boundaries stood for a polycrystal. Each was taken in its easiest direction, though a real polycrystal needs the harder ones too."], "members": [{"member": "Mo (bcc)", "r²SCAN": 1.13, "PBEsol": 1.13, "RPBE": 0.97}, {"member": "W (bcc)", "r²SCAN": 1.15, "PBEsol": 1.14, "RPBE": 1.07}], "agreement": {"margin": 0.05, "all methods": {"on_each_member's_sign": {"agree": 2, "disagree": 0}, "on_each_pair's_order": {"agree": 0, "disagree": 0, "too_close_to_tell": 1}}, "PBEsol against r²SCAN": {"on_each_member's_sign": {"agree": 2, "disagree": 0}, "on_each_pair's_order": {"agree": 0, "disagree": 0, "too_close_to_tell": 1}, "mean_difference": -0.005, "mean_absolute_difference_as_percent_of_the_mean_size": 0.4, "mean_absolute_difference_in_changes_between_members_as_percent_of_their_mean_size": null}, "RPBE against r²SCAN": {"on_each_member's_sign": {"agree": 2, "disagree": 0}, "on_each_pair's_order": {"agree": 0, "disagree": 0, "too_close_to_tell": 1}, "mean_difference": -0.12, "mean_absolute_difference_as_percent_of_the_mean_size": 10.5, "mean_absolute_difference_in_changes_between_members_as_percent_of_their_mean_size": null}}}, {"quantity": "segregation energy of the lowest state, in eV (negative where it's bound)", "methods_and_checks": ["r²SCAN forms and saddles in the DFT code, from a learned potential's search, with the other methods as single points on those structures, scaled to their own lattices. They're at 0 K, with one defect in a small periodic cell. Each activation energy counts from the lowest state in its own cell, so a boundary that binds the mover can have a higher one than the crystal and still carry more. H, B, C, N and O were made to travel only as interstitials. This sort missed its lab check, of activation energies in metals. Differences between guests in one metal were off by 0.41 eV, or 148% of their measured size. Differences between metals' self-diffusion were off by 0.50 eV, or 54% of their measured size. Most guests' measurements are of the triple product, which includes segregation, and were compared with the route's top over the guest in the perfect crystal. The median of three of our higher-energy boundaries stood for a polycrystal. Each was taken in its easiest direction, though a real polycrystal needs the harder ones too."], "members": [{"member": "Mo (bcc)", "note": "For O as an interstitial, in the perfect crystal: its path is nearly flat, and in r²SCAN, PBEsol and RPBE the point that the search took for its top lies under its lowest form, so the energies count from that point, and the barrier is the size of their difference.", "r²SCAN": -2.29, "PBEsol": -2.24, "RPBE": -2.09}, {"member": "W (bcc)", "r²SCAN": -2.97, "PBEsol": -2.82, "RPBE": -2.75}], "agreement": {"margin": 0.05, "all methods": {"on_each_member's_sign": {"agree": 2, "disagree": 0}, "on_each_pair's_order": {"agree": 1, "disagree": 0}}, "PBEsol against r²SCAN": {"on_each_member's_sign": {"agree": 2, "disagree": 0}, "on_each_pair's_order": {"agree": 1, "disagree": 0}, "mean_difference": 0.1, "mean_absolute_difference_as_percent_of_the_mean_size": 3.8, "mean_absolute_difference_in_changes_between_members_as_percent_of_their_mean_size": 14.7}, "RPBE against r²SCAN": {"on_each_member's_sign": {"agree": 2, "disagree": 0}, "on_each_pair's_order": {"agree": 1, "disagree": 0}, "mean_difference": 0.21, "mean_absolute_difference_as_percent_of_the_mean_size": 8.0, "mean_absolute_difference_in_changes_between_members_as_percent_of_their_mean_size": 2.9}}}, {"quantity": "activation energy in the easiest direction less the perfect crystal's, in eV", "methods_and_checks": ["r²SCAN forms and saddles in the DFT code, from a learned potential's search, with the other methods as single points on those structures, scaled to their own lattices. They're at 0 K, with one defect in a small periodic cell. Each activation energy counts from the lowest state in its own cell, so a boundary that binds the mover can have a higher one than the crystal and still carry more. H, B, C, N and O were made to travel only as interstitials. This sort missed its lab check, of activation energies in metals. Differences between guests in one metal were off by 0.41 eV, or 148% of their measured size. Differences between metals' self-diffusion were off by 0.50 eV, or 54% of their measured size. Most guests' measurements are of the triple product, which includes segregation, and were compared with the route's top over the guest in the perfect crystal. The median of three of our higher-energy boundaries stood for a polycrystal. Each was taken in its easiest direction, though a real polycrystal needs the harder ones too."], "members": [{"member": "Mo (bcc)", "note": "For O as an interstitial, in the perfect crystal: its path is nearly flat, and in r²SCAN, PBEsol and RPBE the point that the search took for its top lies under its lowest form, so the energies count from that point, and the barrier is the size of their difference.", "r²SCAN": 1.11, "PBEsol": 1.06, "RPBE": 0.87}, {"member": "W (bcc)", "r²SCAN": 0.99, "PBEsol": 0.94, "RPBE": 0.86}], "agreement": {"margin": 0.05, "all methods": {"on_each_member's_sign": {"agree": 2, "disagree": 0}, "on_each_pair's_order": {"agree": 0, "disagree": 0, "too_close_to_tell": 1}}, "PBEsol against r²SCAN": {"on_each_member's_sign": {"agree": 2, "disagree": 0}, "on_each_pair's_order": {"agree": 1, "disagree": 0}, "mean_difference": -0.05, "mean_absolute_difference_as_percent_of_the_mean_size": 4.8, "mean_absolute_difference_in_changes_between_members_as_percent_of_their_mean_size": 0.0}, "RPBE against r²SCAN": {"on_each_member's_sign": {"agree": 2, "disagree": 0}, "on_each_pair's_order": {"agree": 0, "disagree": 0, "too_close_to_tell": 1}, "mean_difference": -0.185, "mean_absolute_difference_as_percent_of_the_mean_size": 17.6, "mean_absolute_difference_in_changes_between_members_as_percent_of_their_mean_size": 91.7}}}, {"quantity": "activation energy of that mover's dilute flux in the easiest direction less the perfect crystal's, in eV (with the segregation energy counted)", "methods_and_checks": ["r²SCAN forms and saddles in the DFT code, from a learned potential's search, with the other methods as single points on those structures, scaled to their own lattices. They're at 0 K, with one defect in a small periodic cell. Each activation energy counts from the lowest state in its own cell, so a boundary that binds the mover can have a higher one than the crystal and still carry more. H, B, C, N and O were made to travel only as interstitials. This sort missed its lab check, of activation energies in metals. Differences between guests in one metal were off by 0.41 eV, or 148% of their measured size. Differences between metals' self-diffusion were off by 0.50 eV, or 54% of their measured size. Most guests' measurements are of the triple product, which includes segregation, and were compared with the route's top over the guest in the perfect crystal. The median of three of our higher-energy boundaries stood for a polycrystal. Each was taken in its easiest direction, though a real polycrystal needs the harder ones too."], "members": [{"member": "Mo (bcc)", "note": "For O as an interstitial, in the perfect crystal: its path is nearly flat, and in r²SCAN, PBEsol and RPBE the point that the search took for its top lies under its lowest form, so the energies count from that point, and the barrier is the size of their difference.", "r²SCAN": -1.18, "PBEsol": -1.18, "RPBE": -1.22}, {"member": "W (bcc)", "r²SCAN": -1.99, "PBEsol": -1.88, "RPBE": -1.89}], "agreement": {"margin": 0.05, "all methods": {"on_each_member's_sign": {"agree": 2, "disagree": 0}, "on_each_pair's_order": {"agree": 1, "disagree": 0}}, "PBEsol against r²SCAN": {"on_each_member's_sign": {"agree": 2, "disagree": 0}, "on_each_pair's_order": {"agree": 1, "disagree": 0}, "mean_difference": 0.055, "mean_absolute_difference_as_percent_of_the_mean_size": 3.5, "mean_absolute_difference_in_changes_between_members_as_percent_of_their_mean_size": 13.6}, "RPBE against r²SCAN": {"on_each_member's_sign": {"agree": 2, "disagree": 0}, "on_each_pair's_order": {"agree": 1, "disagree": 0}, "mean_difference": 0.03, "mean_absolute_difference_as_percent_of_the_mean_size": 4.4, "mean_absolute_difference_in_changes_between_members_as_percent_of_their_mean_size": 17.3}}}]}